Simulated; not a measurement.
{"interface": "coincidence interface of Si-terminated CoSi2(111) with two sheets of graphene", "series": ["Clean interfaces of Si-terminated CoSi2(111) with liners and caps", "Clean interfaces of conductors with two sheets of graphene"], "method": "Plane-wave PAW r²SCAN+rVV10 in our DFT code, at 0 K, with a smooth cutoff centred on 510 eV. The cell is a superlattice of 192 atoms and 110 Å², with no vacuum. The wire, CoSi2, has its own lattice, and its partner is strained to fit. The atoms and the period were relaxed with 2×2 k-points in the plane and 0.25 eV of Gaussian smearing. The works are from single points with 4×4 k-points and 0.2 eV, extrapolated to no smearing, each with a search for lower electronic states, magnetic ones included. The superlattice's k-points are staggered along z on purpose, for which our DFT code can warn of an asymmetric mesh. A parted cell has 13 Å of vacuum and a dipole correction, and was shaken and relaxed, with the atoms at the superlattice's second interface held. No reconstruction of a bare face was searched for. r²SCAN, rev-vdW-DF2 and RPBE+D4 are single points on those structures, scaled to their own volumes of CoSi2.", "search": "The learned potentials PET-MAD-XS and PET-MAD proposed forms of a slab, in three independent searches. They made 76 relaxations and 160 short anneals, over translations of one crystal and over the number of CoSi2 formula units at the interface. DFT's low forms then had 4 anneals of 20 ps on another learned potential. The orientation and the partner's termination were chosen, and not searched. The interface was kept sharp, so mixing and reaction weren't tried. The wire's termination was chosen too, and it kept its formula, though a real interface may be richer in one of its elements. r²SCAN+rVV10 relaxed 5 of the forms. The lowest (on the finer mesh, where several were close), or a more symmetric one within 0.03 eV of it, was closed into the superlattice, whose second interface is as cut. That was relaxed again when shaken. Nothing there was over 0.05 eV lower.", "known_errors": "On the same structures of nine interfaces with small repeats and no magnetic metal, two of them with compound wires, VASP's r²SCAN (with rVV10 for one), on other k-points, gave works of separation within 0.05 J/m², and within 1.4%, of our DFT code's. In 12 interfaces with elemental wires that were drawn at random, and in five on SiO2, further anneals of twice the length, from another seed, found no form over 0.05 eV lower. No conductor's thickness was tested. A real liner is often amorphous, off its formula, oxidised or mixed with the wire, and a small cell has no widely spaced misfit dislocations.", "lab_check": "This sort missed its lab check, of works of adhesion. Differences between pairs were off by 1.35 J/m², or 143% of their measured size. Ours was the weakest of the one to three interfaces that we calculated for a pair. Those are at 0 K, and their bare faces can be far more reactive than real ones, while most measurements were made hot.", "works": {"about": "The work of adhesion parts the two materials, and leaves a perfect face of CoSi2. It's also the work of separation. The last work parts the wire itself, and leaves its 27 nearest atoms in the cell on the partner, in the nearest minimum.", "work_of_adhesion_J_m2": {"r²SCAN+rVV10": 0.4, "r²SCAN": 0.09, "rev-vdW-DF2": 0.34, "RPBE+D4": 0.39}, "work_of_parting_within_the_wire_J_m2": {"r²SCAN+rVV10": 3.67, "r²SCAN": 3.23, "rev-vdW-DF2": 3.23, "RPBE+D4": 4.55}, "weaker_cut_by_the_works_of_separation_and_of_parting": {"between the materials": ["r²SCAN+rVV10", "r²SCAN", "rev-vdW-DF2", "RPBE+D4"]}}, "r²SCAN+rVV10": {"surface_cells_of_wire_and_partner": [3, 7], "angle_between_their_shortest_lattice_vectors_deg": 10.9, "wire_strain_percent": 0, "partner_principal_strains_percent": [0.1, 0.1], "wire_thickness_A": 13.9, "partner_thickness_A": 6.7, "wire_atoms_in_a_full_layer": 27, "wire_atoms_added_at_the_interface": 0, "wires_outer_layers": [{"atoms": 27, "spacing_from_the_partners_first_layer_A": 4.1}], "pairs_across_the_interface": {"Co-C": {"shortest_A": 4.15}, "Si-C": {"shortest_A": 3.4}}, "a_layer_of_the_wire": "It has 3 planes, over which its values are means. The outermost plane is 3.41 Å from the partner's first layer.", "layers": {"the wire's first layer": {"Co": {"atoms": 9, "bader_charge_e": -1.05, "range_of_heights_A": 0.0}, "Si": {"atoms": 18, "bader_charge_e": 0.51, "range_of_heights_A": 1.42}}, "the partner's first layer": {"C": {"atoms": 42, "bader_charge_e": 0.0, "range_of_heights_A": 0.01}}, "the wire's middle": {"Co": {"atoms": 18, "bader_charge_e": -1.2}, "Si": {"atoms": 18, "bader_charge_e": 0.59}}}, "work_functions_of_the_bare_faces_eV": {"wire": 5.21}, "with_more_or_fewer_of_the_wires_atoms": {"about": "These are on the relaxations' mesh, with atoms taken from or given to bulk CoSi2. The search's slabs have only about 8 Å of the wire, with a free face, and could slide and rebuild.", "lowest_slab_found_by_atoms_added_eV": {"-3": 2.6, "0": 0.0, "+3": 1.18}}}, "structure": {"about": "The superlattice's repeat, relaxed in r²SCAN+rVV10, in Å. The interface is at z = 10.32, with the wire below it, and x is the wire's [-101].", "cell": [[5.63, -3.25, 0.0], [0.0, 6.5, 0.0], [0.0, 0.0, 20.642]], "atoms": ["Si 4.003 -0.784 1.064", "Si 2.126 2.465 1.064", "Si 0.249 5.716 1.064", "Co 2.126 4.632 1.846", "Co 0.249 1.382 1.848", "Co 4.002 1.382 1.848", "Si 2.126 0.298 2.596", "Si 0.250 3.549 2.596", "Si 4.002 3.549 2.596", "Si 2.126 4.632 4.143", "Si 0.249 1.382 4.145", "Si 4.002 1.382 4.145", "Co 4.002 3.549 4.893", "Co 2.126 0.299 4.893", "Co 0.249 3.549 4.893", "Si 4.003 -0.785 5.677", "Si 2.126 2.465 5.677", "Si 0.249 5.716 5.677", "Si 2.126 0.299 7.195", "Si 0.249 3.549 7.195", "Si 4.002 3.548 7.195", "Co 0.249 5.716 7.960", "Co 4.003 -0.785 7.960", "Co 2.126 2.465 7.960", "Si 2.126 4.632 8.612", "Si 0.249 1.382 8.613", "Si 4.002 1.382 8.620", "C 4.002 1.382 12.021", "C 2.661 0.918 12.025", "C 4.271 2.776 12.025", "C 5.075 0.453 12.025", "C 2.394 -0.475 12.027", "C 1.053 5.561 12.027", "C 3.466 -1.403 12.027", "C 0.786 4.168 12.027", "C 3.198 3.704 12.027", "C 1.858 3.239 12.027", "C 1.590 1.847 12.031", "C 0.249 1.382 12.031", "C 4.806 -0.939 12.031", "C 5.611 3.239 12.031", "C 1.590 1.847 15.358", "C 4.807 -0.939 15.358", "C 5.611 3.239 15.358", "C 1.321 0.454 15.361", "C 4.539 -2.332 15.361", "C 0.517 2.775 15.361", "C 4.002 1.382 15.364", "C 3.735 -0.011 15.364", "C 5.343 1.847 15.364", "C 2.929 2.310 15.364", "C 2.394 -0.475 15.366", "C 0.786 4.169 15.366", "C 3.198 3.704 15.366", "C 2.126 4.632 15.369", "Si 2.125 0.296 18.769", "Si 0.252 3.550 18.769", "Si 4.001 3.551 18.769", "Co 0.248 5.716 19.424", "Co 4.004 -0.783 19.424", "Co 2.126 2.464 19.424", "Si 2.126 4.632 20.186", "Si 0.249 1.382 20.189", "Si 4.002 1.382 20.189"]}, "run_times": ["search for the interface's forms with the learned potentials PET-MAD-XS and PET-MAD, 3 runs (165 atoms): 1,129 to 2,929 s each on 16 vCPUs (AMD EPYC, Intel Xeon).", "r²SCAN+rVV10 relaxation of a bulk crystal, in our DFT code, 2 runs (4 to 12 atoms): 12 to 20 s each on 8 vCPUs (AMD EPYC).", "r²SCAN+rVV10 relaxation, in our DFT code, 9 runs (162 to 192 atoms): 8 to 29 s each on one H200.", "anneals by molecular dynamics, and relaxations with a learned potential, and not DFT (165 atoms): 456 s on one shared H100.", "r²SCAN+rVV10 single point, in our DFT code, 5 runs (165 to 192 atoms): 7 to 38 s each on one H200.", "search for the second interface's translation with the learned potential PET-MAD (192 atoms): 75 s on 8 vCPUs (AMD EPYC).", "r²SCAN relaxation of a bulk crystal, in our DFT code (12 atoms): 14 s on 8 vCPUs (AMD EPYC).", "r²SCAN single point, in our DFT code, 3 runs (192 atoms): 33 to 41 s each on one H200.", "rev-vdW-DF2 relaxation of a bulk crystal, in our DFT code (12 atoms): 19 s on 8 vCPUs (AMD EPYC).", "rev-vdW-DF2 single point, in our DFT code, 3 runs (192 atoms): 21 to 27 s each on one H200.", "RPBE+D4 relaxation of a bulk crystal, in our DFT code (12 atoms): 25 s on 8 vCPUs (AMD EPYC).", "RPBE+D4 single point, in our DFT code, 2 runs (192 atoms): 19 to 23 s each on one H200.", "RPBE+D4 single point, in our DFT code (192 atoms): 23 s on one H100.", "r²SCAN+rVV10 relaxation, in our DFT code (192 atoms): 19 s on one H100."]}